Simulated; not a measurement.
{"formula": "La2AgAl3", "space_group": "Cm", "property": "plasma frequency and Fermi velocity", "method": {"name": "r²SCAN", "program": "The DFT code and BoltzTraP2 26.3.1", "known_error": "In our tests on 28 metals, its plasma frequencies missed the measured ones by 13% in the median and were mostly too high, most of all in the magnets Fe and FeSn, at 1.7 and 2.6 times the measured."}, "notes": ["BoltzTraP2 interpolated the bands from 2974 irreducible k-points. The sums over the Fermi surface are at 300 K, without spin–orbit coupling. The plasma frequency is Drude's, unscreened. All electrons are taken to have one mean free path λ, which isn't calculated. Correlations that make electrons heavier are left out."], "caution": "The crystal's structure or ground state is in some doubt; see the notes after the results.", "structure": {"cell": {"a": 10.868, "b": 4.747, "c": 7.797, "beta": 134.23}, "sites": [["La", "2a", 0, 0, 0], ["La", "2a", 0.0878, 0, 0.5907], ["Ag", "2a", 0.3789, 0, 0.5715], ["Al", "2a", 0.3815, 0, 0.1896], ["Al", "2a", 0.7063, 0, 0.0183], ["Al", "2a", 0.7051, 0, 0.3918]], "relaxed_in": "r²SCAN", "starting_structure": "a guess, made by putting other elements into another crystal's structure, and relaxing or resizing it with learned potentials"}, "values": {"plasma_frequency_eV": 2.0, "rms_fermi_velocity_1e5_m_per_s": 3.31, "resistivity_times_mean_free_path_1e-16_ohm_m2": 45.4, "lowest_plasma_frequency_eV": 1.87, "highest_plasma_frequency_eV": 2.24, "resistivity_times_mean_free_path_along_best_axis_1e-16_ohm_m2": 36.1, "resistivity_times_mean_free_path_along_worst_axis_1e-16_ohm_m2": 53.9}, "ground_state": {"method": "r²SCAN", "program": "dft", "energy_above_hull_meV_per_atom": 13, "magnetic_order": "none"}, "notes_on_the_results": {"notes": ["The plasma frequency is 2.24 eV at 17° from the normal to the bc plane and 1.87 across that direction, with a root mean square of 2.00. On their own k-mesh, these sums have 0.34 states per eV and atom at the Fermi level.", "The resistivity times λ is 36.1 × 10⁻¹⁶ Ω m² at 21° from the normal to the bc plane, 50.3 at 21° from c and 53.9 along b, with a harmonic mean of 45.4.", "The remaining notes are on the crystal's structure and ground state.", "Learned potentials relaxed some other structures of this formula and put them higher, and DFT didn't calculate them, so one may still be lower."]}, "run_times": {"this_property": ["r²SCAN single point with band energies (6 atoms, 320 k-points, bands at 143 k-points): 23 s on 4 vCPUs (Intel Xeon).", "r²SCAN single point with band energies, 7 runs (6 atoms, 320 k-points): from 8 s (bands at 320 k-points) to 25 s (bands at 1,487 k-points) on 16 vCPUs (AMD EPYC), summing to 2.1 min.", "BoltzTraP2, band interpolation and Boltzmann transport, 4 runs (6 atoms, 4 bands): from 2 s (143 irreducible k-points) to 36 s (2,974 irreducible k-points) on 4 vCPUs (Intel Xeon), summing to 47 s.", "Together these used 38 vCPU-minutes."]}}